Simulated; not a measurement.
{"title": "Ru dissolved in ordered Ta₄N₃", "series": ["Guests in ordered Ta₄N₃, between the sites", "Guests in ordered Ta₄N₃, on the N site", "Guests in ordered Ta₄N₃, on the Ta site", "Ru in conducting nitrides, between the sites", "Ru in conducting nitrides, on a metal's site", "Ru in conducting nitrides, on a non-metal's site"], "method": "Plane-wave PAW DFT in our DFT code, in a neutral periodic cell of the ideal crystal, of fixed size, at 0 K, with no zero-point energy or spin–orbit coupling. The learned potentials PET-MAD-S 1.6 and PET-OMat-S 1.0 proposed starting structures, and give none of the values. r²SCAN relaxed them with quicker settings: a 2×2×2 k-mesh, a smearing of 0.2 eV, coarser grids, larger cores for a host's late metals, and plane waves that fade out around 390 eV. r²SCAN's energies are single points at those structures, on a 6×6×6 mesh (interpolated from a coarser one) with that cutoff at 510 eV and a search for lower electronic and magnetic states, and are extrapolated from a smearing of 0.1 eV to none. PBEsol, RPBE and optB86b-vdW gave single points on the coarse mesh, with spin only where r²SCAN has moments and with those structures stretched to each one's own lattice, and take r²SCAN's correction for the mesh. Tantalum has 13 valence electrons.", "definitions": "A solution energy is that of putting one guest atom in the crystal, and is positive where that costs energy. The guest comes from hexagonal close-packed Ru. A removed host atom joins its own pure element (body-centred cubic Ta; N₂ gas), so energies for different sites aren't for one equilibrium. A relaxation volume is by how much the defect would swell the crystal at a fixed shape (which the bulk modulus also assumes), from the cell's pressure. The strain energy is roughly what that swelling would take off the solution energy, and hasn't been taken off.", "known_errors": "These solution energies haven't been checked against measurements. In tests, a final mesh 1.6 times as dense moved 9 solution energies by 0.03 eV on average (0.9% of their size, and 0.06 eV at most). Cells of twice the size moved 15 solution energies by 0.05 eV on average (1.4% of their size, and 0.19 eV at most). VASP in our DFT code's place moved 9 solution energies by 0.01 eV on average (0.3% of their size, and 0.03 eV at most).", "host": {"name": "ordered Ta₄N₃", "structure": "Nb₄N₃ type, which is rock salt with ordered vacancies on a quarter of the nitrogen sites", "space_group": "I4/mmm (139)", "r²SCAN lattice constants, Å": [4.381, 4.381, 8.578], "r²SCAN bulk modulus, GPa": 324, "supercell": "112 sites, at least 12.26 Å from their images", "formation energy, eV per atom": {"r²SCAN": -1.06, "PBEsol": -1.1, "RPBE": -0.75, "optB86b-vdW": -1.09}, "r²SCAN mean Bader charges, e": {"Ta": 1.41, "N": -1.89}}, "sites": {"on the Ta site": {"solution energy, eV": {"against pure Ta": {"r²SCAN": 2.28, "PBEsol": 2.37, "RPBE": 2.2, "optB86b-vdW": 2.31}}, "agreement": "r²SCAN, PBEsol, RPBE and optB86b-vdW put it from 2.20 to 2.37 eV, a spread of 7% of r²SCAN's value.", "in r²SCAN": {"guest's nearest atoms' distances, Å": {"N": [2.11, 2.11, 2.18, 2.18]}, "guest's Bader charge, e": 0.23, "guest's Bader volume, Å³": 14.8, "guest's moment, μB": 0.0, "relaxation volume, Å³": -2.4, "those distances in the perfect crystal, Å": {"N": [2.14, 2.14, 2.19, 2.19]}, "guest's distance from the site, Å": 0.0, "largest move of a host atom, Å": 0.04, "strain energy of the fixed cell, eV": 0.0, "atoms around the guest (x y z from it, Å)": "N 0.00 0.00 -2.11; N 0.00 0.00 2.11; N 0.00 2.18 0.00; N 0.00 -2.18 0.00; Ta -2.17 0.00 2.03; Ta 2.17 0.00 2.03; Ta -2.17 0.00 -2.03; Ta 2.17 0.00 -2.03; Ta 2.15 2.19 0.00; Ta -2.15 2.19 0.00; Ta 2.15 -2.19 0.00; Ta -2.15 -2.19 0.00; Ta 0.00 2.18 2.31; Ta 0.00 2.18 -2.31; Ta 0.00 -2.18 2.31; Ta 0.00 -2.18 -2.31", "each Wyckoff site's energy over the lowest, with the quicker settings, eV": [["4c", 0.0], ["4e", 0.16]]}}, "on the N site": {"solution energy, eV": {"against pure N": {"r²SCAN": 7.81, "PBEsol": 8.12, "RPBE": 6.88, "optB86b-vdW": 7.8}}, "agreement": "r²SCAN, PBEsol, RPBE and optB86b-vdW put it from 6.88 to 8.12 eV, a spread of 16% of r²SCAN's value.", "in r²SCAN": {"guest's nearest atoms' distances, Å": {"Ta": [2.37, 2.37, 2.37, 2.37, 2.49, 2.49]}, "guest's Bader charge, e": -1.66, "guest's Bader volume, Å³": 17.5, "guest's moment, μB": 0.0, "relaxation volume, Å³": 15.3, "those distances in the perfect crystal, Å": {"Ta": [2.19, 2.19, 2.19, 2.19, 2.3, 2.3]}, "guest's distance from the site, Å": 0.0, "largest move of a host atom, Å": 0.19, "strain energy of the fixed cell, eV": 0.18, "atoms around the guest (x y z from it, Å)": "Ta 0.00 2.37 0.00; Ta 2.37 0.00 0.00; Ta -2.37 0.00 0.00; Ta 0.00 -2.37 0.00; Ta 0.00 0.00 2.49; Ta 0.00 0.00 -2.49; N 2.22 0.00 2.20; N 0.00 -2.22 2.20; N 0.00 2.22 2.20; N 2.22 0.00 -2.20; N 0.00 -2.22 -2.20; N -2.22 0.00 2.20; N 0.00 2.22 -2.20; N -2.22 0.00 -2.20", "each Wyckoff site's energy over the lowest, with the quicker settings, eV": [["2a", 0.0], ["4d", 0.01]]}}, "added, as an interstitial": {"solution energy, eV": {"r²SCAN": 6.05, "PBEsol": 5.93, "RPBE": 5.71, "optB86b-vdW": 5.75}, "agreement": "r²SCAN, PBEsol, RPBE and optB86b-vdW put it from 5.71 to 6.05 eV, a spread of 6% of r²SCAN's value.", "in r²SCAN": {"form": "The guest lies off the sites, 1.99 Å from the nearest.", "guest's nearest atoms' distances, Å": {"Ta": [2.3, 2.3, 2.44, 2.44, 2.44, 2.44]}, "guest's Bader charge, e": -1.42, "guest's Bader volume, Å³": 16.5, "guest's moment, μB": 0.0, "relaxation volume, Å³": 16.7, "atoms around the guest (x y z from it, Å)": "Ta 0.00 0.00 2.30; Ta 0.00 0.00 -2.30; Ta 2.44 0.00 0.00; Ta -2.44 0.00 0.00; Ta 0.00 -2.44 0.00; Ta 0.00 2.44 0.00; N 2.22 0.00 -2.15; N -2.22 0.00 -2.15; N 0.00 -2.22 -2.15; N 0.00 2.22 -2.15; N 0.00 2.22 2.15; N 0.00 -2.22 2.15; N -2.22 0.00 2.16; N 2.22 0.00 2.16; N 2.21 -2.21 0.00; N -2.21 -2.21 0.00; N 2.21 2.21 0.00; N -2.21 2.21 0.00", "strain energy of the fixed cell, eV": 0.21}}}, "notes_on_the_results": {"doubts": ["In r²SCAN this ideal crystal would gain by forming vacancies at any chemical potentials, so a real one probably differs from it, and nothing is given for an equilibrium."]}, "run_times": ["r²SCAN relaxation of the perfect supercell, in our DFT code (112 atoms): 73 s on 16 vCPUs (AMD EPYC).", "r²SCAN single points at the full cutoff, on the fine mesh with a search for lower electronic states, and on the coarse mesh, in our DFT code, 4 runs (112 to 113 atoms): 1,028 to 3,109 s each on 16 vCPUs (AMD EPYC, Intel Xeon).", "single points in PBEsol, RPBE, optB86b-vdW, in our DFT code, 4 runs (112 to 113 atoms): 108 to 594 s each on 8 vCPUs (AMD EPYC).", "relaxations of a reference crystal or molecule in each functional, in our DFT code, 8 runs (1 to 7 atoms): 5 to 128 s each on 8 vCPUs (AMD EPYC).", "a search for single sites' forms with the learned potential PET-MAD-S 1.6, which only proposes structures, 2 runs (112 atoms): 194 to 511 s each on 4 vCPUs (AMD EPYC, Intel Xeon).", "r²SCAN relaxations of one site, in our DFT code, 2 runs (112 atoms): 520 to 616 s each on 8 vCPUs (AMD EPYC).", "r²SCAN single points at the full cutoff, on the fine mesh with a search for lower electronic states, and on the coarse mesh, in our DFT code, 3 runs (112 to 113 atoms): 732 to 1,340 s each on 32 vCPUs (AMD EPYC, AMD EPYC 9755).", "a search for forms and paths with the learned potential PET-MAD-S 1.6, which only proposes structures, 2 runs (113 atoms): 4,372 to 4,919 s each on 8 vCPUs (AMD EPYC).", "a stretch of the search for the lowest path, which is many r²SCAN relaxations and elastic bands, in our DFT code, 20 runs (113 atoms): 995 to 3,922 s each on 16 vCPUs (AMD EPYC, Intel Xeon, Intel Xeon Platinum 8259CL).", "a search for forms and paths with the learned potential PET-OMat-S 1.0, which only proposes structures (113 atoms): 1,485 s on 8 vCPUs (AMD EPYC).", "single points in HSE06, in our DFT code (113 atoms): 54 s on one H100."]}